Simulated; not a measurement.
{"property": "migration barrier, by several methods", "host": "SiGe", "host_structure": "ordered zinc-blende", "defect": "interstitial Hf", "charge": 1, "unpaired_electrons": 3, "definition": "The highest point of the lowest path that was found on which the guest can travel without end in at least one direction, counted from the defect's lowest form (a form is a relaxed local minimum), at a fixed charge and spin. As for diffusion in equilibrium, the path needn't pass through that form, though a guest that starts there has to get out of it first. The guest may take a host atom's site while that atom stays beside it (within 3.3 Å for the lowest form, unless the path has a lower one, and about 4.7 Å on the way, or 0.3 Å more in the larger cell). It leaves out the energy to form the defect, and any trapping at others. That path is r²SCAN's, for travel in all three dimensions. A rough first look in r²SCAN tried the charges +2, +1 and 0. This one was taken as the lowest of those over part of the gap. It needn't be the stable one at a given Fermi level.", "in_every_method": "The structures are r²SCAN's, in fixed supercells on the host's r²SCAN lattice, and the other methods' values are at those. A method shares the doubts of those that it builds on. There is no zero-point, thermal or spin–orbit term, and the two functionals have no added dispersion term. The number of unpaired electrons is held. A charged cell has a uniform background, and no correction, which would nearly cancel in a barrier.", "check_against_measurements": "The measured barriers were of guests and vacancies, mostly in silicon, all under 2.1 eV, and none of a halogen. RPA+ and CCSD(T) came no nearer than r²SCAN. The search can miss a lower form or path, which no later method would mend, and a measured barrier can include trapping or be along a harder direction.", "methods": [{"method": "r²SCAN", "program": "dft", "how": "Plane-wave PAW DFT, on the host's r²SCAN lattice, with the supercell fixed and all atoms free. Forms were relaxed from many starts and joined by climbing-image elastic bands, in r²SCAN at 420 eV, in 64 sites with 2×2×2 k-points. The search then went on from its low forms and hops in 216 sites with one mean-value k-point. In all it took 83 relaxations and 25 bands in r²SCAN. r²SCAN's barrier is from single points on the deciding structures, at 520 eV with 2×2×2 k-points. Those runs were made earlier, and aren't among the times below.", "known_error": "It missed 20 measured barriers in covalent semiconductors by 0.11 eV on average (at worst 0.75 too low).", "doubts": ["Some of these results are doubtful; see the notes after them."], "barrier_eV": 2.15, "notes_on_the_results": {"doubts": ["If the spin changes on the way, to 1 unpaired electrons, the barrier in r²SCAN could be as low as 1.88 eV. The crossing between the spins wasn't calculated.", "If the spin changes on the way, to 1 unpaired electrons, the barrier in HSE06 could be as low as 1.95 eV. The crossing between the spins wasn't calculated. That was in the earlier runs, in which HSE06 also relaxed the structures."]}}, {"method": "HSE06", "program": "dft", "how": "r²SCAN's value, plus the change from r²SCAN to HSE06 in self-consistent single points, in 64 sites at 520 eV with 2×2×2 k-points.", "known_error": "It missed 20 measured barriers in covalent semiconductors by 0.14 eV on average (at worst 0.76 too low).", "barrier_eV": 2.26}, {"method": "RPA+ on r²SCAN's orbitals", "program": "dft", "how": "r²SCAN's value, plus the change from r²SCAN to exact exchange with random-phase correlation and a local short-range correction, evaluated once on r²SCAN's orbitals. That is for the whole cell of 64 sites at 500 eV, without the cores' correlation, at the one k-point (½, ½, 0).", "known_error": "It missed 19 measured barriers in covalent semiconductors by 0.11 eV on average (at worst 0.78 too low). Another k-point moved its change by up to 0.24 eV in a test with a small gap, and by 0.03 or less in four others.", "barrier_eV": 2.22, "each_run_with_its_scf": ["28.1 minutes on 32 vCPUs, with 24 GiB", "23.6 minutes on 32 vCPUs, with 24 GiB"]}, {"method": "RPA+ on HSE06's orbitals", "program": "dft", "how": "HSE06's value, plus the change from HSE06 to exact exchange with random-phase correlation and a local short-range correction, evaluated once on HSE06's orbitals. That is for the whole cell of 64 sites at 500 eV, without the cores' correlation, at the one k-point (½, ½, 0).", "known_error": "It missed 20 measured barriers in covalent semiconductors by 0.11 eV on average (at worst 0.77 too low). Other k-points moved its change by up to 0.05 eV in five hops in Si and Ge.", "doubts": ["Some of these results are doubtful; see the notes after them."], "barrier_eV": 2.22, "each_run_with_its_scf": ["30.7 minutes on 32 vCPUs, with 34 GiB", "35.9 minutes on 32 vCPUs, with 34 GiB"], "notes_on_the_results": {"doubts": ["The program warned of gap_may_close, as given below."]}}, {"method": "CCSD(T) embedded in RPA+", "program": "dft", "how": "The value in RPA+ on HSE06's orbitals, plus the change when coupled cluster with singles, doubles and perturbative triples replaces it for a region around the defect, in the same cell and at the same k-point. It keeps about 8 to 11 virtual natural orbitals for each occupied one, with an MP2 correction for more. The rest of the crystal stays in RPA+.", "known_error": "It missed 20 measured barriers in covalent semiconductors by 0.11 eV on average (at worst 0.73 too low). A larger region or more virtual orbitals moved it by up to 0.03 eV in five simple closed-shell hops.", "why_null": "It wasn't run, since a region of whole shells, with all the nearest neighbours of the atoms that change, would have over about 33 occupied orbitals, the limit that was set for these machines' memory.", "barrier_eV": null}], "warnings_in_those_runs": {"gap_may_close": "In an SCF for embedding: The band gap may be spurious or overestimated because this calculation uses exact exchange with too few k-points."}, "structures": {"about": "r²SCAN's places in the smaller cell, in Å, of the atoms near the change, at the minimum and then at the saddle, where like atoms are paired by nearness. The saddle needn't lie beside the minimum, so the arrows needn't show a single hop, and an atom's periodic image may be nearer to the guest than the place that is shown.", "unit_cell_ang": [[5.545, 0.0, 0.0], [0.0, 5.545, 0.0], [0.0, 0.0, 5.545]], "supercell_ang": [[0.0, 0.0, 11.09], [11.09, 0.0, 0.0], [0.0, 11.09, 0.0]], "atoms": ["Hf 0.00 0.00 0.00 → 0.69 -0.69 0.69", "Si -1.46 1.46 -1.46 → -1.31 1.31 -1.31", "Si 1.47 1.46 1.47 → 1.46 1.62 1.47", "Si 1.46 -1.47 -1.46 → 1.46 -1.47 -1.62", "Si -1.47 -1.47 1.46 → -1.61 -1.46 1.46", "Ge 0.00 -2.86 0.00 → -0.09 -3.02 -0.10", "Ge 2.86 0.00 0.00 → 3.03 0.09 -0.09", "Ge 0.00 0.00 2.86 → -0.09 0.10 3.02", "Ge 0.00 2.86 0.00 → 0.01 2.82 0.01", "Ge -2.86 0.00 0.00 → -2.82 -0.01 0.01", "Ge 0.00 0.00 -2.86 → 0.01 -0.01 -2.82"]}, "run_times": ["r²SCAN single point, in the DFT code, 2 runs (65 atoms): 42 to 46 s each on 16 vCPUs (AMD EPYC).", "HSE06 single point, in the DFT code, 2 runs (65 atoms): 330 to 391 s each on 16 vCPUs (AMD EPYC).", "RPA+ single point on r²SCAN's orbitals, in the DFT code, 2 runs (65 atoms): 1,420 to 1,689 s each on 32 vCPUs (AMD EPYC).", "RPA+ single point on HSE06's orbitals, in the DFT code, 2 runs (65 atoms): 1,841 to 2,154 s each on 32 vCPUs (AMD EPYC)."]}